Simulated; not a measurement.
{"property": "nucleation of a metal on a surface: a small cluster, flat against heaped", "metal": "Al", "atoms": 2, "substrate": "Mo(110)", "series": ["Al clusters on Mo(110), by the number of atoms", "Clusters of 2 atoms on Mo(110), by the metal", "Clusters of 2 Al atoms, by the substrate"], "slab": "The slab was cut from the bulk crystal, and its lowest 48 atoms are held. Its cell has 96 atoms.", "method": "Plane-wave PAW DFT, with a dipole correction, a 3×3 k-mesh and 0.15 eV of Gaussian smearing, from which the energies are extrapolated to none. r²SCAN+rVV10 (cutoff 450 eV) chose the structures. RPBE (420 eV) and PBEsol (420 eV) relaxed those again wherever they give a value, with no wider search. Each of these has its own lattice constant. In the DFT code each final energy had a search for lower electronic states with collinear spins, which doesn't try every magnetic order. There is no spin–orbit, zero-point or thermal term, and no vibrations were calculated. The free atom is in each method's lowest state, which needn't be the real atom's.", "search": "The learned potentials PET-MAD-S v1.6.0 and PET-OMat-S v1.0.0 (with D3) relaxed 200 random, grown and altered starts, and any that split or came within 4.3 Å of its periodic image was dropped. r²SCAN+rVV10 at 450 eV on a 2×2 k-mesh shifted off Γ began to relax 4 of their low structures, and went on with 2, of which 1 had the full settings. A potential also chose some of the relaxations' steps, but every structure here ends on DFT's own forces (at most 0.06 eV/Å, or 0.08 in the other relaxed methods).", "definitions": "A cluster is heaped if an atom sits on top of others, or stands over 1.2 Å above one and clearly further from the slab, so an upright one counts. Any other is called flat, and can be tilted, puckered or even three-dimensional. Either may be a saddle. One under which a bond of the slab has parted counts apart, as reacted. Reactions, alloying and defects weren't searched for. But for their difference, the energies are of the lower of flat and heaped, and a positive binding is a gain.", "known_errors": "This method missed our own marks against measurements. In r²SCAN+rVV10, dimers' binding on metals had a median error of 47% (0.09 eV; always guessing the measured median gives 34%), too strong in 6 of 14, with the right sign in 10 of 11 changes over 0.1 eV. Lone atoms' binding, nearly all on metals, had a median error of 26% (0.53 eV; always guessing the measured median gives 15%), too strong in 21 of 26, with the right sign in 48 of 62 changes over 0.1 eV. Whether the flat cluster of six is the lower gave the observed wetting in 50 of 59 pairs, and wrongly said 'wets' in 9 and 'does not wet' in 0, while guessing that metals alone are wetted gets 50. No nitride, silica or passivated face was among these. A search of twice the effort from another seed, on 25 random pairs of this sort, ended over 0.1 eV lower for 8 of 129 structures and as much higher for 1 (by at most 1.2 eV, or 11% of that one's binding against free atoms). It found 6 forms that the first hadn't, and missed 3. With a denser mesh (and a metal one layer thicker) or a wider sheet, the binding per atom of 12 clusters of four against free atoms moved by at most 0.09 eV (2%). Heaped less flat moved by at most 0.11 eV (10% of its mean size), but for one case whose new search missed the lowest heap, by 2.0 eV.", "energies_eV": {"binding per atom, against lone adatoms": {"r²SCAN+rVV10": 0.18, "RPBE": 0.16, "PBEsol": 0.17}, "binding of the last atom, against a lone adatom": {"r²SCAN+rVV10": 0.36, "RPBE": 0.32, "PBEsol": 0.35}, "energy per atom over the bulk metal": {"r²SCAN+rVV10": -0.65, "RPBE": -0.54, "PBEsol": -0.58}, "binding per atom, against free atoms": {"r²SCAN+rVV10": 4.39, "RPBE": 3.7, "PBEsol": 4.39}}, "agreement_on_the_sign": {"binding per atom, against lone adatoms": "all 3 methods agree"}, "forms_not_found": {"heaped": "The potentials' search gave no heaped structure, so DFT tried none."}, "structures_in_r²SCAN+rVV10": {"surface_cell_ang": [[10.89, -7.7], [7.26, 10.27]], "flat": {"shape": "a line", "raised_atoms": 0, "distances_between_neighbours_ang": [2.68], "each_atom's_nearest_in_the_slab_ang": ["Mo 2.55, Mo 2.60, Mo 2.90", "Mo 2.55, Mo 2.60, Mo 2.90"], "heights_over_the_clean_slab's_highest_atom_but_H_ang": [1.98, 1.98], "largest_move_of_a_slab_atom_but_H_ang": 0.11, "bader_charge_e": 1.01, "atoms'_Hirshfeld_moments_muB": [0.0, 0.0], "moment_of_the_cell_muB": 0.0, "work_function_eV": 4.6, "binding_within_the_cluster_lifted_off_and_frozen_eV": 1.63, "binding_of_that_frozen_cluster_to_the_slab_eV": 7.15, "distance_to_its_periodic_image_ang": 11.1, "atoms_from_its_middle_ang": ["Al 0.37 -1.29 0.00", "Al -0.37 1.29 0.00"], "nearest_slab_atoms_ang": ["Mo -0.49 -2.63 -2.00", "Mo 0.49 2.63 -2.00", "Mo -1.42 -0.08 -1.95", "Mo 1.42 0.08 -1.94", "Mo 2.24 -2.54 -1.89", "Mo -2.24 2.54 -1.89"]}}, "lone_adatom": {"binding_against_the_free_atom_eV": {"r²SCAN+rVV10": 4.21, "RPBE": 3.54, "PBEsol": 4.22}, "in_r²SCAN+rVV10": {"each_atom's_nearest_in_the_slab_ang": ["Mo 2.54, Mo 2.54, Mo 2.88, Mo 2.88"], "heights_over_the_clean_slab's_highest_atom_but_H_ang": [1.93], "largest_move_of_a_slab_atom_but_H_ang": 0.08, "bader_charge_e": 0.57, "atoms'_Hirshfeld_moments_muB": [0.0], "moment_of_the_cell_muB": 0.0, "work_function_eV": 4.64}}, "free_atom's_unpaired_electrons": {"r²SCAN+rVV10": 1.0, "RPBE": 1.0, "PBEsol": 1.0}, "bulk_metal_cohesive_energy_eV": {"r²SCAN+rVV10": 3.74, "RPBE": 3.16, "PBEsol": 3.81}, "clean_slab_in_r²SCAN+rVV10": {"work_function_eV": 4.75}, "run_times": ["search for a cluster's structures on the learned potential PET-MAD-S v1.6.0, 2 runs (97 to 98 atoms): 106 to 237 s each on 8 vCPUs (Intel Xeon).", "search for a cluster's structures on the learned potential PET-OMat-S v1.0.0, 2 runs (97 to 98 atoms): 92 to 151 s each on 8 vCPUs (Intel Xeon).", "r²SCAN+rVV10 points of a first look at a cluster (first steps chosen on PET-MAD-S v1.6.0, corrected to them), in the DFT code, 3 runs (97 to 98 atoms): 161 to 565 s each on 8 vCPUs (AMD EPYC, Intel Xeon).", "r²SCAN+rVV10 points of a first look at a cluster (first steps chosen on PET-OMat-S v1.0.0, corrected to them), in the DFT code, 3 runs (97 to 98 atoms): 159 to 628 s each on 8 vCPUs (AMD EPYC, Intel Xeon).", "r²SCAN+rVV10 points that relax a cluster (first steps chosen on PET-MAD-S v1.6.0, corrected to them), in the DFT code, 2 runs (98 atoms): 144 to 216 s each on 8 vCPUs (AMD EPYC, Intel Xeon).", "r²SCAN+rVV10 points that relax a cluster, with the search for lower states (first steps chosen on PET-MAD-S v1.6.0, corrected to them), in the DFT code, 2 runs (97 to 98 atoms): 430 to 1,188 s each on 32 vCPUs (AMD EPYC, Intel Xeon).", "RPBE points that relax a cluster, with the search for lower states (first steps chosen on PET-MAD-S v1.6.0, corrected to them), in the DFT code, 2 runs (97 to 98 atoms): 189 to 261 s each on 32 vCPUs (AMD EPYC).", "PBEsol points that relax a cluster, with the search for lower states (first steps chosen on PET-MAD-S v1.6.0, corrected to them), in the DFT code, 2 runs (97 to 98 atoms): 364 to 561 s each on 32 vCPUs (Intel Xeon).", "r²SCAN+rVV10 single points of a cluster lifted off its slab, with the search for lower states, in the DFT code (2 atoms): 158 s on 8 vCPUs (AMD EPYC 9755).", "r²SCAN+rVV10 relaxation of a bulk metal in the DFT code, 2 runs (1 atoms): 7 to 9 s each on 8 vCPUs (AMD EPYC).", "r²SCAN+rVV10 relaxation of a clean slab (96 atoms): 973 s on 16 vCPUs (AMD EPYC).", "test of whether clusters break a slab's bonds, on the learned potential PET-MAD-S v1.6.0 (100 atoms): 108 s on 4 vCPUs (AMD EPYC).", "test of whether clusters break a slab's bonds, on the learned potential PET-OMat-S v1.0.0 (100 atoms): 105 s on 4 vCPUs (AMD EPYC).", "RPBE relaxation of a bulk metal in the DFT code, 2 runs (1 atoms): 6 to 7 s each on 8 vCPUs (AMD EPYC).", "RPBE relaxation of a clean slab, 2 runs (96 atoms): 52 to 406 s each on 16 vCPUs (AMD EPYC).", "PBEsol relaxation of a bulk metal in the DFT code, 2 runs (1 atoms): 5 to 7 s each on 8 vCPUs (AMD EPYC).", "PBEsol relaxation of a clean slab, 2 runs (96 atoms): 48 to 577 s each on 16 vCPUs (AMD EPYC).", "r²SCAN+rVV10 single point of a clean slab, with the search for lower states, in the DFT code (96 atoms): 891 s on 16 vCPUs (AMD EPYC).", "r²SCAN+rVV10 states of a free atom in the DFT code (1 atoms): 222 s on 8 vCPUs (AMD EPYC).", "RPBE single point of a clean slab, with the search for lower states, in the DFT code (96 atoms): 519 s on 16 vCPUs (AMD EPYC).", "RPBE states of a free atom in the DFT code (1 atoms): 41 s on 8 vCPUs (AMD EPYC).", "PBEsol single point of a clean slab, with the search for lower states, in the DFT code (96 atoms): 446 s on 16 vCPUs (AMD EPYC).", "PBEsol states of a free atom in the DFT code (1 atoms): 65 s on 8 vCPUs (AMD EPYC)."]}